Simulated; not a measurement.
{"film": "amorphous In–Ti oxide (In:Ti = 5:1)", "defect": "an oxygen vacancy", "series": "Oxygen vacancies in amorphous In–Ti oxide (In:Ti = 5:1), from site to site", "method": "Plane-wave PAW DFT in our DFT code, at the one k-point (¼, ¼, ¼) and at the film's own fixed lattice. r²SCAN found the structures, with the middle of a smooth cutoff at 330 eV in the searches and then at 540 eV. HSE06, DD-PBE0 and HISS are single points at those structures, at 510 eV. DD-PBE0 has 1/ε∞ = 0.24 of exact exchange, by the film's calculated ε∞, and HISS is a double range-separated hybrid. An even number of electrons was relaxed without spin, and then tested for a lower magnetic state in r²SCAN, but in the hybrids' single points only at saddles with a narrow gap, and where Ti has about a fifth or more of r²SCAN's highest filled level. \"HSE06, relaxed\" is no single point, but has each structure converged again in HSE06. At each charge DFT relaxed starting structures about the site, and for a full shell that stayed there a learned potential proposed more. The lowest form at the site was taken, which needn't be the lowest in the cell. Where hops were searched, it then settled, step by step, into any lower minimum that it reaches with its electrons kept, either over less than 0.2 eV or, if that minimum is no hop away, by a way no higher than its lowest hop. Values are for the settled form unless they say otherwise. No search was made for single electrons on one or two Ti ions, which r²SCAN may not hold. A vacancy lies at that O site of the perfect film which is left over when all O are matched to those by the least movement, so it can move while trapped electrons stay on some of the same metals. An ionised one often settles at another site, and its main level then includes that move. Annealing, which wasn't done, would let an ionised one find lower sites and the glass close up further about it, and so raise its levels. Where no other start held two electrons, some moved metals or an O by 1 to 3 Å to make room for them, and how fast such a form arises is unknown. A hop moves an O or H by over 1.5 Å to another site, or changes what an H is bonded to. It keeps any trapped electrons at every minimum and saddle on its way, and in r²SCAN has a barrier back of at least 0.15 eV. Its barrier is r²SCAN's highest saddle over the start, with no zero-point energy or correction for images. Where it has several, those within 0.1 eV of that one were tested too, and some lower ones, as where its prefactor is large. Its rate adds the waiting time over any of them that lengthens the wait by a quarter or more in some method. An untested one may still be the slowest. A rate is along that one way, and counts no time in any minimum but the start. A hop's end may fall further. A single hop may be undone, so these aren't the activation energies of diffusion. Climbing-image nudged elastic bands (NEBs) ran towards the likeliest neighbouring minima. A saddle was sought at each hump, and any that converged was relaxed down both sides, until saddles, or NEBs with no hump, joined the two ends, or a few rounds had run. The lowest hops found are given, with each sort of end in turn. Rates are from harmonic transition-state theory with quantum modes and no thermal expansion, times Skodje and Truhlar's tunnelling factor for a parabolic barrier. A prefactor is one saddle's rate divided by exp(−barrier/kT), so it includes the zero-point energy, which the barrier leaves out. Every method's rate has r²SCAN's prefactor, in which any other mode within 15 cm⁻¹ of zero counts as 15. The modes are the whole cell's, at the lower cutoff. Structures and charges are r²SCAN's. A metal counts as bonded to O and to H within 2.65 and 2.45 Å for In and 2.55 and 2.3 Å for Ti. A bond to O is broken or made if it passes that by 0.15 Å on both sides. Coordinates are in Å from the O, the vacant site, the H or the middle of two H.", "film's_making": "The film is modelled by 6 cubic and periodic cells of 155 atoms, with no surface and no hydrogen of their own. They're fully oxidised (In at +3, Ti at +4), so no cation dopes them, and they have no carriers. A learned potential cooled each from a melt, at 30 K/ps from 1,900 to 700 K, at no pressure. Its cations began mixed at random, and cells so small can't show whether they would separate. 1 more of this film's cells was dropped for beginning to crystallise. r²SCAN relaxed the cells to zero pressure, though a cube keeps a shear stress, mostly of 1 to 2 GPa, and aged them: it put a vacancy (neutral, and +2) or a proton at each O, or a hydride beside each metal atom, relaxed, undid that and relaxed again, and kept forms that were over 0.04 eV lower with no O–O or metal–metal bond. A wider search can still find lower ones. A sputtered or ALD film isn't made so, and its structure may differ.", "known_errors": "A random sample of defects was repeated, across some tens of amorphous oxides of In or Sn with various other cations. At the same structures, 55 r²SCAN barriers differed in VASP by 0.04 eV (root mean square; 5% of their mean). Against the RPA at the same structures, 227 barriers differed by 14% of their mean in r²SCAN, 8% in HSE06, 7% in DD-PBE0 and 18% in HISS (root mean squares). On average r²SCAN's were 7% lower, and HISS's 7% higher. The following tests are of the same methods in amorphous In–Ga–Zn oxides, and not in this film. At 34 sites r²SCAN's search was repeated with twice the effort and another seed. Of their 50 lowest barriers, 37 stayed within 0.05 eV. The rest moved by a median of 24%, and three several-fold, mostly as the defect began in another form. At the full cutoff and with opposite finite differences, 12 hops' r²SCAN prefactors moved by 0.08 of a decade (root mean square; 20%), but the harmonic approximation itself wasn't tested. Converged again in cells eight times as large, in r²SCAN at the lower cutoff, 61 barriers moved by 0.10 eV (root mean square; 12% of their mean), and most where the defect rearranges the film widely. Nine more had saddles whose filled level lay over r²SCAN's conduction edge or within 0.3 eV of it, and at least four of those ionised. Even with their electrons kept at the defect, the nine fell by 25% on average (17% in HSE06 at those structures), and two by over 75%. ", "lab_check": "Nothing that this method gives for defects in this film has been checked against measurements. Against six measured amorphous oxides with Sn or Mg, HSE06's gaps were on average 31% too narrow, and HISS's and DD-PBE0's 12 and 15% off (root mean squares). What follows is of the same method in oxides of In, Ga and Zn alone. We found no measured barrier or rate that is known to be this defect's, so these values are unchecked. Models of films' anneals and transistors' drift that were built on like calculations have missed their tests against measurements.", "cell": {"atoms": "In50 Ti10 O95", "side_Å": 12.64, "film's_density_g/cm³": 6.37}, "site": "cell 1, site 86 (In4), an O that was chosen at random, apart from its cell's others, but its defect then led to a lower form of the cell, in which it needn't be a typical one", "charges": [{"charge": "+2", "start": {"vacant_O_site_in_the_perfect_film,_which_isn't_the_chosen_one": {"its_metals_(and_how_many_O_each_has)": "Ti at 1.80 Å (6 O), In at 2.14 Å (6 O), In at 2.17 Å (5 O)", "Bader_charge_e": -1.19, "electron's_potential_energy_over_the_mean_at_O_eV": 0.41}}, "search": "11 relaxations at neighbouring places, 18 NEBs and 13 saddles", "hops": [{"hop": "the vacancy moves", "saddles_on_the_way": 1, "film's_change": {"furthest_move": "O by 1.95 Å", "move_over_0.5_Å": "2 O", "bonds_broken": "3 In–O", "bonds_made": "3 In–O"}, "saddle": {"its_unstable_mode_moves_most": "O", "moving_O's_metals": "Ti at 1.72 Å (5 O), In at 2.27 Å (6 O)", "atoms_within_3.5_Å_of_the_moving_O_xyz": "O 0.00 0.00 0.00; Ti 1.38 0.06 1.03; In -1.77 0.21 -1.41; O 2.45 0.79 -0.71; O 0.68 -1.19 2.36; O -1.71 -1.85 -1.10; O -0.13 0.65 -2.72; In 1.67 -0.30 -2.31; O 1.54 1.78 1.84; O -2.34 1.89 -0.26; In -2.19 1.69 1.80; O 3.10 -1.04 1.05; In -0.16 -3.16 -1.41", "imaginary_wavenumber_cm⁻¹": 68}, "end": {"metals_about_the_emptied_site": "In2Ti"}, "end_over_the_start_eV": {"r²SCAN": 0.04, "HSE06": 0.02, "DD-PBE0": 0.02, "HISS": 0.0}, "barrier_eV": {"r²SCAN": 0.19, "HSE06": 0.16, "DD-PBE0": 0.16, "HISS": 0.17}, "barrier's_range_across_methods": {"eV": 0.03, "percent_of_their_mean": 20}, "repeats": [{"method": "r²SCAN in VASP 6.6.1, with its usual PAW potentials (In_d, Ti_sv, O and H), at 600 eV and at the same k-point and structures. Where a filled level lies within 0.5 eV of the conduction edge, the lower of a singlet and a triplet is taken. A charged cell's PBEsol start warns of BRMIX, as it begins from neutral atoms.", "barrier_eV": 0.21}], "zero-point_change_eV": 0.0, "rates": {"100 °C": {"prefactor_THz": 2.6, "log10_of_the_rate_per_second": {"r²SCAN": 9.8, "HSE06": 10.2, "DD-PBE0": 10.2, "HISS": 10.1}, "range_in_decades": 0.5}, "250 °C": {"prefactor_THz": 2.7, "log10_of_the_rate_per_second": {"r²SCAN": 10.5, "HSE06": 10.9, "DD-PBE0": 10.9, "HISS": 10.8}, "range_in_decades": 0.3}, "400 °C": {"prefactor_THz": 2.7, "log10_of_the_rate_per_second": {"r²SCAN": 11.0, "HSE06": 11.2, "DD-PBE0": 11.2, "HISS": 11.2}, "range_in_decades": 0.3}}}, {"hop": "the vacancy moves", "saddles_on_the_way": 1, "film's_change": {"furthest_move": "O by 2.50 Å", "move_over_0.5_Å": "3 O and 1 In", "bonds_broken": "4 In–O", "bonds_made": "5 In–O and 1 Ti–O"}, "saddle": {"its_unstable_mode_moves_most": "O", "moving_O's_metals": "In at 2.08 Å (5 O), In at 2.09 Å (6 O), In at 2.13 Å (6 O)", "atoms_within_3.5_Å_of_the_moving_O_xyz": "O 0.00 0.00 0.00; In -0.53 -0.99 -1.76; In 0.55 1.91 0.65; In -0.63 -1.14 1.69; O -1.65 -2.02 -0.10; O -0.37 0.97 2.46; O 2.30 1.39 -0.57; O 0.75 0.49 -2.93; O -0.98 2.90 -0.62; O 1.30 -1.54 2.51; O 1.01 -2.25 -2.26; In -2.26 1.75 -1.85; In 2.35 -2.30 0.92", "imaginary_wavenumber_cm⁻¹": 85}, "end": {"metals_about_the_emptied_site": "In4"}, "end_over_the_start_eV": {"r²SCAN": 0.71, "HSE06": 0.7, "DD-PBE0": 0.71, "HISS": 0.67}, "barrier_eV": {"r²SCAN": 1.44, "HSE06": 1.41, "DD-PBE0": 1.41, "HISS": 1.39}, "barrier's_range_across_methods": {"eV": 0.05, "percent_of_their_mean": 4}, "zero-point_change_eV": -0.02, "rates": {"100 °C": {"prefactor_THz": 41.0, "log10_of_the_rate_per_second": {"r²SCAN": -5.9, "HSE06": -5.4, "DD-PBE0": -5.4, "HISS": -5.2}, "range_in_decades": 0.7}, "250 °C": {"prefactor_THz": 42.0, "log10_of_the_rate_per_second": {"r²SCAN": -0.3, "HSE06": 0.1, "DD-PBE0": 0.1, "HISS": 0.2}, "range_in_decades": 0.5}, "400 °C": {"prefactor_THz": 43.0, "log10_of_the_rate_per_second": {"r²SCAN": 2.8, "HSE06": 3.1, "DD-PBE0": 3.1, "HISS": 3.2}, "range_in_decades": 0.4}}}, {"hop": "the vacancy moves", "saddles_on_the_way": 1, "film's_change": {"furthest_move": "O by 3.06 Å", "move_over_0.5_Å": "3 O and 1 In", "bonds_broken": "2 In–O and 3 Ti–O", "bonds_made": "3 In–O and 1 Ti–O"}, "saddle": {"its_unstable_mode_moves_most": "O", "moving_O's_metals": "In at 1.97 Å (5 O), In at 2.09 Å (6 O), In at 2.13 Å (5 O)", "atoms_within_3.5_Å_of_the_moving_O_xyz": "O 0.00 0.00 0.00; In 1.83 0.21 -0.69; In -1.78 0.85 0.69; In -0.17 -2.11 0.21; O -1.86 -1.21 1.08; O 1.21 -1.73 -1.59; O -0.45 1.37 2.43; O 2.25 1.46 1.09; O -1.79 2.01 -1.18; Ti 1.25 0.89 2.79", "imaginary_wavenumber_cm⁻¹": 103}, "end": {"metals_about_the_emptied_site": "InTi2"}, "end_over_the_start_eV": {"r²SCAN": -0.22, "HSE06": -0.21, "DD-PBE0": -0.21, "HISS": -0.2}, "barrier_eV": {"r²SCAN": 1.75, "HSE06": 1.75, "DD-PBE0": 1.75, "HISS": 1.83}, "barrier's_range_across_methods": {"eV": 0.09, "percent_of_their_mean": 5}, "zero-point_change_eV": 0.0, "rates": {"100 °C": {"prefactor_THz": 6.5, "log10_of_the_rate_per_second": {"r²SCAN": -10.8, "HSE06": -10.8, "DD-PBE0": -10.8, "HISS": -12.0}, "range_in_decades": 1.2}, "250 °C": {"prefactor_THz": 7.4, "log10_of_the_rate_per_second": {"r²SCAN": -3.9, "HSE06": -4.0, "DD-PBE0": -4.0, "HISS": -4.8}, "range_in_decades": 0.9}, "400 °C": {"prefactor_THz": 7.8, "log10_of_the_rate_per_second": {"r²SCAN": -0.2, "HSE06": -0.2, "DD-PBE0": -0.2, "HISS": -0.8}, "range_in_decades": 0.7}}}], "notes": ["At the start, relaxing in HSE06 led to another structure, with a move of 0.5 Å, so that has no value."]}, {"charge": "0", "start": {"vacant_O_site_in_the_perfect_film": {"its_metals_(and_how_many_O_each_has)": "In at 2.15 Å (5 O), In at 2.19 Å (6 O), In at 2.26 Å (6 O), In at 2.32 Å (6 O)", "Bader_charge_e": -1.27, "electron's_potential_energy_over_the_mean_at_O_eV": -0.09}, "trapped_electrons": {"of_the_highest_filled_level": "In with 5 O has 16% (and gains 0.50 e), In with 5 O has 9% (and gains 0.28 e), In with 4 O has 7% (and gains 0.22 e)", "closest_of_those_metals": "In–In at 3.06 Å, against 3.13 in the perfect film"}}, "search": "15 relaxations at neighbouring places, 19 NEBs and 16 saddles", "ionising": "It can give electrons to the conduction band. In r²SCAN the lowest such way found has its top 0.00 eV over the start. That is only an upper bound, and has no rate, since the band lies well over its true edge at this k-point.", "hops": "None with a converged saddle and its electrons trapped all the way was found within about 3.5 eV, which doesn't show that there is none.", "notes": ["The search went on past any minimum in which its electrons stayed on the same two metals, or in the same lone pair of a Sn, Sb or Ge, and counted that as its own site."]}], "note_on_the_runs": "A run of rough relaxations has up to four, with the time of all and the steps of the longest.", "run_times": ["rough r²SCAN relaxations of a search, in our DFT code, 21 runs (154 atoms): 388 to 1,426 s each on 4 vCPUs (AMD EPYC, AMD EPYC 9755, Intel Xeon).", "rough r²SCAN bands, with their saddles and descents, in our DFT code, 96 runs (154 atoms): 160 to 7,916 s each on 4 vCPUs (AMD EPYC, AMD EPYC 9755, Intel Xeon).", "r²SCAN saddle search and single point, in our DFT code, 3 runs (154 atoms): 322 to 380 s each on 8 vCPUs (AMD EPYC 9755).", "single points in HSE06, DD-PBE0, HISS, with the search for lower states, in our DFT code, 6 runs (154 atoms): 40 to 50 s each on one H100.", "HSE06 saddle search and single point, in our DFT code, 3 runs (154 atoms): 32 to 39 s each on one H100.", "r²SCAN relaxation and single point, in our DFT code, 4 runs (154 atoms): 271 to 542 s each on 8 vCPUs (AMD EPYC 9755, Intel Xeon).", "HSE06 relaxation and single point, in our DFT code, 3 runs (154 atoms): 21 to 26 s each on one H100.", "the whole cell's rough r²SCAN force constants, by finite differences, in our DFT code, 4 runs (154 atoms): 147 to 154 s each on one H100."]}